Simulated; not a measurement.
{"formula": "HfZr4Ge4", "space_group": "P4_12_12", "property": "Bader charges", "method": {"name": "r²SCAN, with Bader's analysis of the density", "program": "our DFT code", "known_error": "In our tests on over 100 crystals, our DFT code's and VASP's mean charges of an element differed by 0.01 e in the median, and by about 0.3 e at most, in perchlorates, where our DFT code's match a calculation with all the electrons."}, "notes": ["Sites are numbered by element in the order of the structure's list, and are given only where an element's atoms differ by 0.05 e or more.", "A Bader charge is not an oxidation state: in a salt it's usually smaller, and in an alloy it also counts how the atoms share the space.", "Our own script averages the atoms' charges, and gives any maximum of the density on a bond between two like atoms of a non-metal or metalloid to those atoms.", "Electrons between the atoms, as in an electride, count as an atom's unless the density has a maximum there.", "The values leave out spin–orbit coupling."], "values": {"mean_charges_e": {"Hf": 1.15, "Zr": 1.34, "Ge": -1.62}, "charges_of_unlike_sites_e": {"Zr1": 1.36, "Zr2": 1.31}, "mean_basin_volumes_Å3": {"Hf": 15.5, "Zr": 15.8, "Ge": 23.4}}, "structure": {"cell": {"a": 7.238, "c": 13.161}, "sites": [["Hf", "4a", 0.1712, 0.1712, 0], ["Zr", "8b", 0.0006, 0.344, 0.2197], ["Zr", "8b", 0.001, 0.8453, 0.1235], ["Ge", "8b", 0.0377, 0.3024, 0.8176], ["Ge", "8b", 0.1412, 0.8009, 0.9224]], "relaxed_in": "r²SCAN", "starting_structure": "a guess, made by putting other elements into another crystal's structure, and relaxing or resizing it with learned potentials"}, "ground_state": {"method": "r²SCAN", "program": "our DFT code", "energy_above_hull_meV_per_atom": 1, "magnetic_order": "none"}, "run_times": {"this_property": ["Our DFT code, r²SCAN single point with Bader charges (36 atoms, 128 k-points): 93 s on 16 vCPUs (Intel Xeon)."]}}